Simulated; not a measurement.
{"series": "Wet etching by HF with H₃PO₄, with 3 further water molecules: Si–OH, with OH or F on the centre", "what_changes": "the number of F groups on the centre", "about": "These values are gathered from the members' own records, and the series may have further members that aren't given here. A pair of members is compared in the methods that have both. The methods disagree on it if two put it in opposite orders, each by more than any stated margin, and it's otherwise too close to tell if one is within that margin. Signs are counted likewise. A percentage is null where the mean size is within the margin. Agreement between methods doesn't show that they're right.", "quantities": [{"quantity": "the free-energy barrier at 25 °C, in kJ/mol, as the largest rise from the separate reactants, their complex or an intermediate", "methods_and_checks": ["Each cluster is a free molecule, whose name gives the bond that breaks after a dash, or as atoms 1 and 2 of its SMILES, and one step's rate isn't a film's etch rate. The functionals' values are def2-TZVPD single points by PySCF 2.15.1, in SMD water unless another continuum is named, on B3LYP-D4's structures, which a learned potential proposed, and with B3LYP-D4's vibrations. Any CCSD(T) is Psi4 1.11's DLPNO, with MP2's correction to the basis limit and ωB97M-V's solvation. The separate reactants are the cluster alone, and the etchant with its waters, each at 1 mol/L but for water, which is pure. Every method's barrier is along the path whose top is the lowest found by ωB97M-V, though it may start from a minimum beside that path, and every method's highest free energy is on that same path, which needn't be the lowest by the other methods. These calculations missed their check against measurements. ωB97M-V's barriers are 13 kJ/mol (17%) off on average for molecules in water, and order 49 of 53 clearly different pairs rightly, but its differences are about as far off as the measured ones are large. Against films' etch rates it's 27 kJ/mol (30%) off for Si, Ge and their compounds, and 44 (54%) too low for metals' oxides. It orders only 24 of 35 clear pairs of films rightly, and wrongly makes nitride faster than silica in dilute HF, and Ge slower than Si in H₂O₂.", "The etchant's parts start together, and the cost of bringing them together from a dilute bath is left out."], "members": [{"member": "Si(OH)₃–OH", "note": "Associative. Its zero leaves out the coming together of HF and H₃PO₄ from a dilute bath, whose free energy is +3 kJ/mol by ωB97M-V at 1 mol/L, from three waters round each.", "ωB97M-V": 57.2, "PBE0-D3(BJ)": 58.3, "r²SCAN-D4": 48.5, "LC-ωPBE-D3(BJ)": 59.7, "ωB97M-V in C-PCM": 64.8}, {"member": "Si(OH)₂F–OH", "note": "Associative. Its zero leaves out the coming together of HF and H₃PO₄ from a dilute bath, whose free energy is +3 kJ/mol by ωB97M-V at 1 mol/L, from three waters round each.", "ωB97M-V": 43.9, "PBE0-D3(BJ)": 41.2, "r²SCAN-D4": 32.4, "LC-ωPBE-D3(BJ)": 46.1, "ωB97M-V in C-PCM": 52.3}, {"member": "Si(OH)F₂–OH", "note": "Associative. Its zero leaves out the coming together of HF and H₃PO₄ from a dilute bath, whose free energy is +3 kJ/mol by ωB97M-V at 1 mol/L, from three waters round each. Its record lists a doubt.", "ωB97M-V": 32.6, "PBE0-D3(BJ)": 34.5, "r²SCAN-D4": 25.4, "LC-ωPBE-D3(BJ)": 36.2, "ωB97M-V in C-PCM": 43.5}], "agreement": {"margin": 4.0, "all methods": {"on_each_member's_sign": {"agree": 3, "disagree": 0}, "on_each_pair's_order": {"agree": 3, "disagree": 0}}, "PBE0-D3(BJ) against ωB97M-V": {"on_each_member's_sign": {"agree": 3, "disagree": 0}, "on_each_pair's_order": {"agree": 3, "disagree": 0}, "mean_difference": 0.1, "mean_absolute_difference_as_percent_of_the_mean_size": 4.3, "mean_absolute_difference_in_changes_between_members_as_percent_of_their_mean_size": 18.7}, "r²SCAN-D4 against ωB97M-V": {"on_each_member's_sign": {"agree": 3, "disagree": 0}, "on_each_pair's_order": {"agree": 3, "disagree": 0}, "mean_difference": -9.13, "mean_absolute_difference_as_percent_of_the_mean_size": 20.5, "mean_absolute_difference_in_changes_between_members_as_percent_of_their_mean_size": 17.5}, "LC-ωPBE-D3(BJ) against ωB97M-V": {"on_each_member's_sign": {"agree": 3, "disagree": 0}, "on_each_pair's_order": {"agree": 3, "disagree": 0}, "mean_difference": 2.77, "mean_absolute_difference_as_percent_of_the_mean_size": 6.2, "mean_absolute_difference_in_changes_between_members_as_percent_of_their_mean_size": 5.7}, "ωB97M-V in C-PCM against ωB97M-V": {"on_each_member's_sign": {"agree": 3, "disagree": 0}, "on_each_pair's_order": {"agree": 3, "disagree": 0}, "mean_difference": 8.97, "mean_absolute_difference_as_percent_of_the_mean_size": 20.1, "mean_absolute_difference_in_changes_between_members_as_percent_of_their_mean_size": 13.4}}}, {"quantity": "the path's highest free energy above the separate reactants at 25 °C, in kJ/mol", "methods_and_checks": ["Each cluster is a free molecule, whose name gives the bond that breaks after a dash, or as atoms 1 and 2 of its SMILES, and one step's rate isn't a film's etch rate. The functionals' values are def2-TZVPD single points by PySCF 2.15.1, in SMD water unless another continuum is named, on B3LYP-D4's structures, which a learned potential proposed, and with B3LYP-D4's vibrations. Any CCSD(T) is Psi4 1.11's DLPNO, with MP2's correction to the basis limit and ωB97M-V's solvation. The separate reactants are the cluster alone, and the etchant with its waters, each at 1 mol/L but for water, which is pure. Every method's barrier is along the path whose top is the lowest found by ωB97M-V, though it may start from a minimum beside that path, and every method's highest free energy is on that same path, which needn't be the lowest by the other methods. These calculations missed their check against measurements. ωB97M-V's barriers are 13 kJ/mol (17%) off on average for molecules in water, and order 49 of 53 clearly different pairs rightly, but its differences are about as far off as the measured ones are large. Against films' etch rates it's 27 kJ/mol (30%) off for Si, Ge and their compounds, and 44 (54%) too low for metals' oxides. It orders only 24 of 35 clear pairs of films rightly, and wrongly makes nitride faster than silica in dilute HF, and Ge slower than Si in H₂O₂.", "The etchant's parts start together, and the cost of bringing them together from a dilute bath is left out."], "members": [{"member": "Si(OH)₃–OH", "ωB97M-V": 57.2, "PBE0-D3(BJ)": 58.3, "r²SCAN-D4": 48.5, "LC-ωPBE-D3(BJ)": 59.7, "ωB97M-V in C-PCM": 64.8}, {"member": "Si(OH)₂F–OH", "ωB97M-V": 43.9, "PBE0-D3(BJ)": 41.2, "r²SCAN-D4": 32.4, "LC-ωPBE-D3(BJ)": 46.1, "ωB97M-V in C-PCM": 52.3}, {"member": "Si(OH)F₂–OH", "ωB97M-V": 32.6, "PBE0-D3(BJ)": 34.5, "r²SCAN-D4": 25.4, "LC-ωPBE-D3(BJ)": 36.2, "ωB97M-V in C-PCM": 43.5}], "agreement": {"margin": 4.0, "all methods": {"on_each_member's_sign": {"agree": 3, "disagree": 0}, "on_each_pair's_order": {"agree": 3, "disagree": 0}}, "PBE0-D3(BJ) against ωB97M-V": {"on_each_member's_sign": {"agree": 3, "disagree": 0}, "on_each_pair's_order": {"agree": 3, "disagree": 0}, "mean_difference": 0.1, "mean_absolute_difference_as_percent_of_the_mean_size": 4.3, "mean_absolute_difference_in_changes_between_members_as_percent_of_their_mean_size": 18.7}, "r²SCAN-D4 against ωB97M-V": {"on_each_member's_sign": {"agree": 3, "disagree": 0}, "on_each_pair's_order": {"agree": 3, "disagree": 0}, "mean_difference": -9.13, "mean_absolute_difference_as_percent_of_the_mean_size": 20.5, "mean_absolute_difference_in_changes_between_members_as_percent_of_their_mean_size": 17.5}, "LC-ωPBE-D3(BJ) against ωB97M-V": {"on_each_member's_sign": {"agree": 3, "disagree": 0}, "on_each_pair's_order": {"agree": 3, "disagree": 0}, "mean_difference": 2.77, "mean_absolute_difference_as_percent_of_the_mean_size": 6.2, "mean_absolute_difference_in_changes_between_members_as_percent_of_their_mean_size": 5.7}, "ωB97M-V in C-PCM against ωB97M-V": {"on_each_member's_sign": {"agree": 3, "disagree": 0}, "on_each_pair's_order": {"agree": 3, "disagree": 0}, "mean_difference": 8.97, "mean_absolute_difference_as_percent_of_the_mean_size": 20.1, "mean_absolute_difference_in_changes_between_members_as_percent_of_their_mean_size": 13.4}}}]}